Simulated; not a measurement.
{"property": "ideal tensile strength", "host": "NbP", "host_structure": "NbAs-type", "load": "tension along [0 0 1]", "series": ["Ideal strengths of NbAs-type NbP", "The ideal strength of NbAs-type crystals in tension along [0 0 1]"], "definition": "The crystal is stretched along [0 0 1], which is z, with its atoms and the other five stresses relaxed. The x axis is along [1 0 0]. The ideal strength is the first peak of the true stress against the engineering strain, along a path that keeps the cell's periodicity and the symmetry that the load leaves. It is an upper bound for a crystal with no defects, and real ones usually fail far below it.", "method": "r²SCAN, PBEsol and RPBE each relaxed the crystal and followed its own path, in VASP 6.6.1 (a patched build), in a cell of 4 atoms with 3,087 k-points and Methfessel–Paxton smearing of 0.2 eV. All values are from plane waves to 600 eV and the PAW datasets Nb_sv_GW and P_h. Stresses were corrected for the basis's Pulay stress. An optimiser of ours relaxed whatever the load's symmetry leaves free, until what was left should change the stress by about 1% or 0.02 GPa, though a point, even the peak, can be some 6% high where the crystal is about to give way. The highest point was then nudged, within that symmetry, and relaxed again more tightly. A fall of under 2% or 0.12 GPa isn't counted as a peak. The peak is the highest calculated point, so its strain can be off by half a step, and its stress can be about 2% low. The runs had no spin, and at the highest stress a start from parallel moments found no lower state. r²SCAN's path was tested near its highest stress, and further back if it was unstable there. The test took the phonons by finite displacements (Phonopy), at the 8 wavevectors of a supercell of 32 atoms with 200 k-points, and long waves in every direction from the elastic constants under that stress. It misses instabilities at other wavevectors, and any that has healed by that strain. Wavevectors are in the conventional cell's reciprocal vectors. There is no spin–orbit coupling, zero-point motion or temperature.", "known_errors": "On the cases calculated so far, the main method missed its check against published measurements, most of them taken from abstracts or at second hand: the limit in tension should be at least the strength of the best whiskers, nanowires and sheets, and was 2.4 times that at the median of 31 axes. But it was over 10% below in 5, mostly fcc metals along [1 1 0], whose measurements are themselves doubtful. Over all, the order was right in 84% of the pairs whose measurements differ by over 30%. In a sample of cases, a finer k-mesh with less smearing moved most peaks by under 1%, but several metals' by up to 7%. Where a curve pauses, the mesh can also decide whether that pause counts as the first peak, and so change the value severalfold. Single points in a second code, our DFT code, on the same structures gave most peak stresses within 2%, and all over 1 GPa within 6%. A metal's first slope is less certain than its peak. ", "peak_stress_GPa": {"r2SCAN": 36.7, "PBEsol": 37.3, "RPBE": 33.0}, "agreement": "The methods span 4.3 GPa, or 12% of their mean size.", "strain_at_the_peak_percent": {"r2SCAN": 32.5, "PBEsol": 35.0, "RPBE": 32.5}, "how_the_path_ends": {"r2SCAN, PBEsol and RPBE": "The stress passes through a smooth peak."}, "earlier_instability": "In r²SCAN no tested phonon or long wave is clearly unstable at a strain of 27.5%, where the stress is 97% of its highest.", "peak_stress_over_modulus_under_this_load_r2SCAN": 0.168, "unstrained_crystal": {"space_group": "I4_1md (109)", "conventional_cell_to_which_the_indices_refer": {"r2SCAN": {"a_ang": 3.34, "c_ang": 11.449}, "PBEsol": {"a_ang": 3.322, "c_ang": 11.289}, "RPBE": {"a_ang": 3.361, "c_ang": 11.487}}, "modulus_under_this_load_from_the_elastic_constants_r2SCAN_GPa": 219, "the_same_from_a_parabola_through_the_path's_first_three_points_r2SCAN_GPa": 220, "structure_r2SCAN": {"cell_ang": [[-1.67, 1.67, 5.725], [1.67, -1.67, 5.725], [1.67, 1.67, -5.725]], "atoms_ang": ["Nb 0.000 0.000 -0.001", "Nb 0.000 1.670 2.862", "P 0.000 0.000 4.775", "P 1.670 0.000 1.913"]}}, "path_r2SCAN": {"columns": ["strain_percent", "stress_GPa", "energy_meV_per_atom", "volume_change_percent", "strain_along_x_percent", "strain_along_y_percent", "the_Nb–P_bond_that_stretches_most_ang"], "rows": ["0.0 | 0.0 | 0.0 | 0.0 | 0.0 | 0.0 | 2.54", "1.0 | 2.16 | 1.1 | 0.5 | -0.2 | -0.2 | 2.547", "2.5 | 5.21 | 6.6 | 1.2 | -0.6 | -0.6 | 2.558", "5.0 | 9.94 | 25.3 | 2.5 | -1.2 | -1.2 | 2.578", "7.5 | 14.1 | 54.5 | 3.7 | -1.8 | -1.8 | 2.598", "10.0 | 17.9 | 92.9 | 4.9 | -2.4 | -2.4 | 2.62", "12.5 | 21.5 | 139.5 | 6.1 | -2.9 | -2.9 | 2.645", "15.0 | 24.7 | 193.6 | 7.3 | -3.4 | -3.4 | 2.671", "17.5 | 27.6 | 254.2 | 8.5 | -3.9 | -3.9 | 2.7", "20.0 | 30.2 | 320.6 | 9.8 | -4.3 | -4.3 | 2.731", "22.5 | 32.4 | 391.7 | 11.1 | -4.7 | -4.7 | 2.765", "25.0 | 34.2 | 466.8 | 12.5 | -5.1 | -5.1 | 2.803", "27.5 | 35.5 | 544.8 | 13.9 | -5.5 | -5.5 | 2.842", "30.0 | 36.3 | 624.6 | 15.3 | -5.8 | -5.8 | 2.886", "32.5 | 36.7 | 705.3 | 16.7 | -6.1 | -6.1 | 2.929", "35.0 | 36.6 | 785.6 | 18.2 | -6.4 | -6.4 | 2.976", "37.5 | 35.8 | 864.4 | 19.4 | -6.8 | -6.8 | 3.024"]}, "tests_of_stability_r2SCAN": {"columns": ["strain_percent", "lowest_phonon", "stiffness_of_the_softest_long_wave_GPa"], "rows": ["27.5 | 1.66 THz at q = (0, 0, 1) | 10.2"]}, "path_PBEsol_strain_percent_and_stress_GPa": "0.0 0.0; 1.0 2.11; 2.5 5.07; 5.0 9.63; 7.5 13.7; 10.0 17.3; 12.5 20.6; 15.0 23.7; 17.5 26.7; 20.0 29.3; 22.5 31.6; 25.0 33.6; 27.5 35.2; 30.0 36.4; 32.5 37.2; 35.0 37.3; 37.5 36.6; 40.0 30.8", "path_RPBE_strain_percent_and_stress_GPa": "0.0 0.0; 1.0 1.96; 2.5 4.7; 5.0 8.93; 7.5 12.6; 10.0 16.0; 12.5 19.1; 15.0 22.0; 17.5 24.6; 20.0 26.9; 22.5 28.9; 25.0 30.6; 27.5 31.7; 30.0 32.6; 32.5 33.0; 35.0 32.9; 37.5 32.2", "at_the_highest_stress_r2SCAN": {"space_group": "I4_1md (109)", "stresses_xx_yy_zz_yz_xz_xy_GPa_tension_positive": [0.04, 0.04, 36.7, 0.0, 0.0, 0.0], "bonds_in_the_cell_with_their_lengths_unstrained_and_here_ang": ["4 Nb–P: 2.54 to 2.93", "8 Nb–P: 2.55 to 2.58"], "structure": {"cell_ang": [[-1.568, 1.568, 7.585], [1.568, -1.568, 7.585], [1.568, 1.568, -7.585]], "atoms_ang": ["Nb 0.000 0.000 0.030", "Nb 0.000 1.568 3.822", "P 0.000 0.000 6.297", "P 1.568 0.000 2.504"]}}, "run_times": ["r²SCAN relaxation of the crystal, in VASP (4 atoms): 1,287 s on 16 vCPUs (AMD EPYC).", "r²SCAN relaxations along the path, in VASP, 4 runs (4 atoms): 1,246 to 1,857 s each on 16 vCPUs (AMD EPYC, Intel Xeon).", "r²SCAN single point at the peak, and a trial of moments, in VASP (4 atoms): 943 s on 16 vCPUs (Intel Xeon).", "r²SCAN phonons and stiffness of the unstrained crystal, in VASP (32 atoms): 7,506 s on 32 vCPUs (Intel Xeon).", "r²SCAN phonons and stiffness of the strained crystal, in VASP (32 atoms): 9,118 s on 32 vCPUs (AMD EPYC).", "PBEsol relaxation of the crystal, in VASP (4 atoms): 212 s on 16 vCPUs (AMD EPYC).", "PBEsol relaxations along the path, in VASP, 2 runs (4 atoms): 811 to 1,361 s each on 16 vCPUs (AMD EPYC, Intel Xeon).", "RPBE relaxation of the crystal, in VASP (4 atoms): 180 s on 16 vCPUs (AMD EPYC).", "RPBE relaxations along the path, in VASP, 2 runs (4 atoms): 395 to 1,296 s each on 16 vCPUs (AMD EPYC)."]}